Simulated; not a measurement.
{"film": "amorphous In–Ga–Zn oxide (In:Ga:Zn = 1:3:6)", "defect": "one added F", "series": "Added F atoms in amorphous In–Ga–Zn oxide (In:Ga:Zn = 1:3:6), from site to site", "method": "Plane-wave PAW DFT in our DFT code, at the one k-point (¼, ¼, ¼) and at the film's own fixed lattice. r²SCAN found the structures, with the middle of a smooth cutoff at 330 eV in the searches and then at 540 eV. HSE06, DD-PBE0 and HISS are single points at those structures, at 510 eV. DD-PBE0 has 1/ε∞ = 0.288 of exact exchange, by the film's calculated ε∞, and HISS is a double range-separated hybrid. An even number of electrons was relaxed without spin, and then tested for a lower magnetic state in r²SCAN, but not in the hybrids. \"HSE06, relaxed\" is no single point, but has each structure converged again in HSE06. At each charge DFT relaxed starting structures about the site. Where a first round of those gave a form of the wanted sort, with an even number of electrons, a learned potential proposed more. The lowest form of that sort was taken, which needn't be the lowest in the cell. Where hops were searched, it then settled, step by step, into any lower minimum that it reaches with its charge kept, either over less than 0.2 eV or, if that minimum is no hop away, by a way no higher than its lowest hop. The film wasn't annealed about it. Only the ion F⁻ was searched, between the film's atoms or in the place of an O that it pushes out. The first starts lay within about 3.5 Å of the chosen O, and were followed wherever they relaxed to. A hop moves the defect by over 1.5 Å, or changes which anions are bonded to each other. It keeps its charge all the way, and in r²SCAN has a barrier back of at least 0.15 eV. Ways on which the charge leaves for a band weren't aimed at, and don't count. A move of under 2.5 Å counts only if the ion both loses a metal and gains one. Changing places with an O was hardly searched. A hop may only cross the void that it's in, and leaving that can take several times as much, so the lowest doesn't show how mobile it is. A hop's barrier is r²SCAN's highest saddle over the start, with no zero-point energy or correction for images. Where it has several, those within 0.1 eV of that one were tested too, and some lower ones, as where its prefactor is large. Its rate adds the waiting time over any of them that lengthens the wait by a quarter or more in some method. An untested one may still be the slowest. A rate is along that one way, and counts no time in any minimum but the start. A hop's end may fall further. A single hop may be undone, so these aren't the activation energies of diffusion. Climbing-image nudged elastic bands (NEBs) ran towards the likeliest neighbouring minima. A saddle was sought at each hump, and any that converged was relaxed down both sides, until saddles, or NEBs with no hump, joined the two ends, or a few rounds had run. The lowest hops found are given, with each sort of end in turn. Rates are from harmonic transition-state theory with quantum modes and no thermal expansion, times Skodje and Truhlar's tunnelling factor for a parabolic barrier. A prefactor is one saddle's rate divided by exp(−barrier/kT), so it includes the zero-point energy, which the barrier leaves out. Every method's rate has r²SCAN's prefactor, in which any other mode within 15 cm⁻¹ of zero counts as 15. The modes are the whole cell's, at the lower cutoff. Structures and charges are r²SCAN's. A way that was still unjoined after a few rounds of NEBs was dropped, unless those put it under every joined hop, in which case more were run. In, Ga and Zn count as bonded to O, F or N within 2.65, 2.35 and 2.5 Å, and to Cl within 0.35 more. Two anions are bonded within 2.1 Å, or 2.3 with Cl. A metal's count of O leaves out an added O₂. Its bond to O is broken or made if it passes that length by 0.15 Å on both sides.", "film's_making": "The film is modelled by 8 cubic, periodic and stoichiometric cells of 154 atoms, with no surface and no hydrogen of their own. A learned potential cooled each from a melt, at 10 K/ps from 1,900 to 700 K, at no pressure. r²SCAN relaxed the cells to zero pressure, though a cube keeps a shear stress of about 1 GPa, and aged them: it put a vacancy (neutral, and +2) or a proton at each O, or a hydride beside each metal atom, relaxed, undid that and relaxed again, and kept any form that was over 0.04 eV lower with no O–O or metal–metal bond. A wider search can still find lower ones. A sputtered or ALD film isn't made so, and its structure may differ.", "known_errors": "At 14 sites of seven such defects in two compositions, r²SCAN's search was repeated with about twice the starts and paths. Two, of F and Cl in an O's place, found lower starts and hadn't ended. Of the others' 14 lowest barriers, eight stayed within 0.05 eV, and six fell, by 3 to 23%, so a lower hop is often missed. Converged again in cells four times as large, in r²SCAN at the lower cutoff, 13 barriers moved by 0.06 eV (root mean square; 4% of their mean), and one of them by about 20%. Another, which moves 26 atoms, didn't converge there. At the same structures, 94 r²SCAN barriers, none of them O₂'s, differed in VASP by 0.05 eV (root mean square; 4% of their mean), and the oxide ion's by 9%. Against the RPA at the same structures, 131 barriers of F, Cl, N₂ and the oxide ion differed by 8% in r²SCAN, 4% in HSE06, 5% in DD-PBE0 and 14% in HISS (root mean squares, over their mean of 1.3 eV). These defects' prefactors weren't tested, and nor was the harmonic approximation.", "lab_check": "We know of no measured barrier or rate that is surely this defect's, so these values are unchecked.", "cell": {"atoms": "In7 Ga21 Zn42 O84", "side_Å": 12.53, "film's_density_g/cm³": 5.44}, "site": "cell 1, site 139, an O that was chosen at random, apart from its cell's others", "charges": [{"charge": "−1", "start": {"it_is": "a fluoride ion", "its_anions": [{"atom": "F", "its_metals_(and_how_many_O_each_has)": "In at 2.13 Å (4 O), In at 2.21 Å (5 O)", "Bader_charge_e": -0.8}]}, "search": "21 relaxations at neighbouring places, 28 NEBs and 25 saddles, some of which may be the same", "hops": [{"hop": "F moves to another place", "its_move_Å": 3.1, "its_metals": {"kept": "none", "lost": "In2", "gained": "GaZn"}, "saddles_on_the_way": 3, "at_the_highest": "a rearrangement on the way", "film's_change": {"furthest_move": "F by 3.10 Å", "move_over_0.5_Å": "1 F, 2 O and 2 Zn", "bonds_broken": "1 In–O and 3 Zn–O", "bonds_made": "1 In–O and 3 Zn–O"}, "saddle": {"its_unstable_mode_moves_most": "O", "its_anions": [{"atom": "F", "its_metals_(and_how_many_O_each_has)": "Ga at 1.96 Å (4 O), Zn at 2.03 Å (4 O), Zn at 2.41 Å (4 O)", "Bader_charge_e": -0.81}], "moving_O's_metals": "Zn at 1.93 Å (4 O), In at 2.03 Å (4 O), In at 2.43 Å (6 O)", "atoms_within_3.5_Å_of_the_moving_O_xyz": "O 0.00 0.00 0.00; Zn 1.38 -1.34 -0.20; In 0.05 0.80 1.87; In -1.04 -0.77 -2.05; O 0.33 -2.41 -1.43; F -1.88 2.22 -0.18; O 0.47 0.46 -2.88; Zn -2.08 -1.94 0.90; In 2.16 1.24 -1.80; O 3.04 -0.56 -1.04; O 2.29 -2.04 1.32; O 0.59 -0.49 3.36; O -1.67 1.74 2.53", "imaginary_wavenumber_cm⁻¹": 98}, "end": {"it_is": "a fluoride ion", "its_anions": [{"atom": "F", "its_metals_(and_how_many_O_each_has)": "Ga at 1.95 Å (4 O), Zn at 2.01 Å (3 O)", "Bader_charge_e": -0.81}]}, "end_over_the_start_eV": {"r²SCAN": 1.62, "HSE06": 1.68, "DD-PBE0": 1.71, "HISS": 1.8, "HSE06, relaxed": 1.67}, "barrier_eV": {"r²SCAN": 1.87, "HSE06": 1.95, "DD-PBE0": 1.99, "HISS": 2.11, "HSE06, relaxed": 1.94}, "barrier's_range_across_methods": {"eV": 0.25, "percent_of_their_mean": 13}, "zero-point_change_eV": -0.02, "other_saddles_that_slow_it": [{"over_r²SCAN's_highest_eV": {"r²SCAN": -0.1, "HSE06": -0.11, "DD-PBE0": -0.11, "HISS": -0.15}, "imaginary_wavenumber_cm⁻¹": 106, "zero-point_change_eV": 0.0, "prefactor_THz": {"100 °C": 15.0, "250 °C": 16.0, "400 °C": 16.0}}], "rates": {"100 °C": {"prefactor_THz": 200.0, "log10_of_the_rate_per_second": {"r²SCAN": -11.1, "HSE06": -12.2, "DD-PBE0": -12.7, "HISS": -14.3, "HSE06, relaxed": -12.1}, "range_in_decades": 3.2}, "250 °C": {"prefactor_THz": 200.0, "log10_of_the_rate_per_second": {"r²SCAN": -4.0, "HSE06": -4.8, "DD-PBE0": -5.2, "HISS": -6.2, "HSE06, relaxed": -4.7}, "range_in_decades": 2.2}, "400 °C": {"prefactor_THz": 200.0, "log10_of_the_rate_per_second": {"r²SCAN": -0.2, "HSE06": -0.8, "DD-PBE0": -1.0, "HISS": -1.8, "HSE06, relaxed": -0.7}, "range_in_decades": 1.6}}, "notes": ["Its rates count the other saddle given too, while the barrier and the prefactor beside them are those of r²SCAN's highest alone. A height over it is from single points at both saddles, as the search left them, with spin tested only at a narrow gap. Relaxed HSE06 takes HSE06's."]}, {"hop": "F changes places with an O", "its_move_Å": 3.04, "its_metals": {"kept": "In", "lost": "In", "gained": "InZn"}, "saddles_on_the_way": 2, "film's_change": {"furthest_move": "F by 3.04 Å", "move_over_0.5_Å": "1 F and 1 O", "bonds_broken": "1 In–O and 2 Zn–O", "bonds_made": "1 In–O and 2 Zn–O"}, "saddle": {"its_unstable_mode_moves_most": "O", "its_anions": [{"atom": "F", "its_metals_(and_how_many_O_each_has)": "Ga at 2.01 Å (4 O), Zn at 2.15 Å (4 O), Zn at 2.44 Å (4 O)", "Bader_charge_e": -0.82}], "moving_O's_metals": "Zn at 1.92 Å (4 O), In at 2.03 Å (4 O), In at 2.37 Å (6 O)", "atoms_within_3.5_Å_of_the_moving_O_xyz": "O 0.00 0.00 0.00; Zn 1.45 -1.24 -0.25; In 0.10 0.91 1.81; In -0.97 -0.64 -2.07; F -2.46 1.21 0.15; O 0.38 -2.31 -1.47; Zn -2.00 -1.77 0.84; O 0.45 0.70 -2.89; In 2.23 1.33 -1.95; O 3.09 -0.43 -1.09; O 2.35 -1.93 1.29; O 0.62 -0.39 3.30; O -2.22 -2.35 -1.02; O -1.56 1.99 2.37", "imaginary_wavenumber_cm⁻¹": 107}, "end": {"it_is": "a fluoride ion", "its_anions": [{"atom": "F", "its_metals_(and_how_many_O_each_has)": "Zn at 2.00 Å (4 O), In at 2.26 Å (4 O), In at 2.44 Å (5 O)", "Bader_charge_e": -0.8}]}, "end_over_the_start_eV": {"r²SCAN": 0.32, "HSE06": 0.29, "DD-PBE0": 0.29, "HISS": 0.29, "HSE06, relaxed": 0.29}, "barrier_eV": {"r²SCAN": 2.05, "HSE06": 2.12, "DD-PBE0": 2.15, "HISS": 2.27, "HSE06, relaxed": 2.11}, "barrier's_range_across_methods": {"eV": 0.22, "percent_of_their_mean": 10}, "zero-point_change_eV": -0.01, "rates": {"100 °C": {"prefactor_THz": 15.0, "log10_of_the_rate_per_second": {"r²SCAN": -14.5, "HSE06": -15.4, "DD-PBE0": -15.9, "HISS": -17.5, "HSE06, relaxed": -15.3}, "range_in_decades": 3.0}, "250 °C": {"prefactor_THz": 16.0, "log10_of_the_rate_per_second": {"r²SCAN": -6.6, "HSE06": -7.2, "DD-PBE0": -7.5, "HISS": -8.7, "HSE06, relaxed": -7.2}, "range_in_decades": 2.1}, "400 °C": {"prefactor_THz": 16.0, "log10_of_the_rate_per_second": {"r²SCAN": -2.2, "HSE06": -2.6, "DD-PBE0": -2.9, "HISS": -3.8, "HSE06, relaxed": -2.6}, "range_in_decades": 1.6}}}], "barriers_of_the_other_hops_that_were_found,_in_r²SCAN_at_the_lower_cutoff_eV": [2.18, 2.19]}], "note_on_the_runs": "A run of rough relaxations has up to four, with the time of all and the steps of the longest.", "run_times": ["rough r²SCAN relaxations of a search, in our DFT code, 6 runs (155 atoms): 85 to 1,763 s each on 4 vCPUs (AMD EPYC, Intel Xeon).", "rough r²SCAN bands, with their saddles and descents, in our DFT code, 28 runs (155 atoms): 400 to 4,987 s each on 4 vCPUs (AMD EPYC, Intel Xeon).", "r²SCAN saddle search and single point, in our DFT code, 2 runs (155 atoms): 304 to 309 s each on 8 vCPUs (Intel Xeon).", "single points in HSE06, DD-PBE0, HISS, with the search for lower states, in our DFT code, 4 runs (155 atoms): 42 to 50 s each on one H100.", "HSE06 saddle search and single point, in our DFT code, 2 runs (155 atoms): 29 s each on one H100.", "r²SCAN relaxation and single point, in our DFT code, 2 runs (155 atoms): 128 to 275 s each on 8 vCPUs (AMD EPYC, Intel Xeon).", "HSE06 relaxation and single point, in our DFT code, 2 runs (155 atoms): 22 s each on one H100.", "the whole cell's rough r²SCAN force constants, by finite differences, in our DFT code, 4 runs (155 atoms): 166 to 208 s each on one H100.", "single points in r²SCAN, HSE06, DD-PBE0, HISS, with the search for lower states, in our DFT code, 2 runs (155 atoms): 40 to 72 s each on one H100."]}